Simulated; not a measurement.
{"property": "ideal tensile strength", "host": "Ru", "host_structure": "hcp", "load": "tension along [0 0 0 1]", "guest": "Se on 1 of 16 Ru sites", "cell": "Ru15Se", "series": ["The ideal strength of hcp Ru in tension along [0 0 0 1], with a guest on 1 of 16 Ru sites", "The ideal strength of hcp Ru in tension along [0 0 0 1], by its share of Se on Ru sites"], "definition": "The crystal is stretched along [0 0 0 1], which is z, with its atoms and the other five stresses relaxed. The x axis is along [2 -1 -1 0]. The guests form an ordered, neutral superlattice, whether or not so much would dissolve. Its planes of guests can set the peak, so a random solution's strength may be quite different. The ideal strength is the first peak of the true stress against the engineering strain, along a path that keeps the cell's periodicity and the symmetry that the load leaves. It is an upper bound for a crystal with no defects, and real ones usually fail far below it.", "method": "r²SCAN, PBEsol and RPBE each relaxed the crystal and followed its own path, in VASP 6.6.1 (a patched build), in a cell of 16 atoms with 486 k-points and Methfessel–Paxton smearing of 0.2 eV. All values are from plane waves to 600 eV and the PAW datasets Ru_sv_GW and Se_GW. Stresses were corrected for the basis's Pulay stress. An optimiser of ours relaxed whatever the load's symmetry leaves free, until what was left should change the stress by about 1% or 0.02 GPa, though a point, even the peak, can be some 6% high where the crystal is about to give way. The highest point was then nudged, within that symmetry, and relaxed again more tightly. A fall of under 2% or 0.12 GPa isn't counted as a peak. The peak is the highest calculated point, so its strain can be off by half a step, and its stress can be about 2% low. The runs had no spin. With no load, the cell was also relaxed from a shake, which lowered it by 0.05 eV and was kept. The pure host that it's compared with was followed in the same supercell, with only the symmetry of the guest's site, so that it too can give way by a soft phonon that those allow. The pure host's path, on its own usual k-mesh, was tested near its highest stress, and further back if it was unstable there. The test took the phonons by finite displacements (Phonopy), at the 18 wavevectors of a supercell of 36 atoms with 216 k-points, and long waves in every direction from the elastic constants under that stress. It misses instabilities at other wavevectors, and any that has healed by that strain. Wavevectors are in the conventional cell's reciprocal vectors. There is no spin–orbit coupling, zero-point motion or temperature.", "known_errors": "Values of this sort haven't been checked against measurements. In a sample of cases, a finer k-mesh with less smearing moved most peaks by under 1%, but several metals' by up to 7%. Where a curve pauses, the mesh can also decide whether that pause counts as the first peak, and so change the value severalfold. Single points in a second code, our DFT code, on the same structures gave most peak stresses within 2%, and all over 1 GPa within 6%. A metal's first slope is less certain than its peak. In tests of a metal with a guest, the finer mesh moved changes from the pure host of under 20% by up to 2 percentage points, so a smaller change means little.", "doubts": ["Some of these results are doubtful; see the notes after them."], "peak_stress_GPa": {"r2SCAN": 28.5, "PBEsol": 31.6, "RPBE": 25.9}, "agreement": "The methods span 5.7 GPa, or 20% of their mean size.", "strain_at_the_peak_percent": {"r2SCAN": 10.0, "PBEsol": 10.8, "RPBE": 10.0}, "how_the_path_ends": {"r2SCAN, PBEsol and RPBE": "The stress passes through a smooth peak."}, "earlier_instability": "Whether a distortion that the path forbids sets in earlier wasn't tested. In r²SCAN, in the pure host, the path becomes unstable at about 7.2% strain and 34.7 GPa, which is 65% of its highest stress of 53.2 in its own cell, by a soft phonon at q = (0, 0.333, 0). So the guest's cell may not reach its peak either.", "pure_host_peak_stress_on_the_same_k_points_GPa": {"r2SCAN": 45.5, "PBEsol": 47.7, "RPBE": 39.8}, "change_from_the_pure_host_percent": {"r2SCAN": -37.4, "PBEsol": -33.6, "RPBE": -35.0}, "agreement_on_the_change": "The methods agree on the sign. They span 3.8 percentage points, or 11% of their mean size.", "unstrained_crystal": {"space_group": "Pm (6)", "conventional_cell_to_which_the_indices_refer_as_a_mean_over_the_supercell": {"r2SCAN": {"a_ang": 2.708, "c_ang": 4.308, "gamma": 120.0}, "PBEsol": {"a_ang": 2.696, "c_ang": 4.286, "gamma": 120.0}, "RPBE": {"a_ang": 2.74, "c_ang": 4.357, "gamma": 120.0}}, "volume_that_the_guest_adds_good_to_about_1_r2SCAN_ang3": 3.0, "structure_r2SCAN": {"cell_ang": [[5.416, 0.0, 0.0], [-2.707, 4.69, 0.0], [0.0, 0.0, 8.615]], "atoms_ang": ["Ru 1.339 0.733 3.283", "Ru -0.002 1.560 5.384", "Ru 1.339 0.733 7.485", "Ru -1.279 3.723 1.076", "Ru 0.043 3.135 3.284", "Ru -1.354 3.863 5.384", "Ru 0.043 3.135 7.484", "Ru 2.513 1.584 1.076", "Ru 4.027 0.812 3.284", "Ru 2.668 1.579 5.384", "Ru 4.027 0.812 7.484", "Ru 1.470 4.060 1.076", "Ru 2.706 3.123 3.267", "Ru 1.387 3.928 5.384", "Ru 2.706 3.123 7.501", "Se 0.000 1.556 1.076"]}}, "path_r2SCAN": {"columns": ["strain_percent", "stress_GPa", "energy_meV_per_atom", "volume_change_percent", "strain_along_x_percent", "strain_along_y_percent", "the_Ru–Ru_bond_that_stretches_most_ang"], "rows": ["0.0 | 0.0 | 0.0 | 0.0 | 0.0 | 0.0 | 2.787", "1.0 | 4.12 | 1.7 | 0.5 | -0.3 | -0.3 | 2.818", "2.5 | 10.2 | 10.7 | 1.3 | -0.6 | -0.6 | 2.864", "5.0 | 19.1 | 41.5 | 2.8 | -1.0 | -1.0 | 2.942", "7.5 | 25.6 | 88.2 | 4.5 | -1.4 | -1.4 | 3.03", "8.8 | 27.7 | 115.8 | 5.3 | -1.6 | -1.6 | 3.077", "10.0 | 28.5 | 144.9 | 6.0 | -1.8 | -1.8 | 3.128", "11.2 | 27.4 | 173.5 | 6.6 | -2.1 | -2.1 | 3.177", "12.5 | 26.6 | 200.8 | 7.3 | -2.3 | -2.3 | 3.226"]}, "path_PBEsol_strain_percent_and_stress_GPa": "0.0 0.0; 1.0 4.24; 2.5 10.5; 5.0 20.0; 7.5 27.3; 8.8 29.8; 10.0 31.4; 10.8 31.6; 12.5 30.6", "path_RPBE_strain_percent_and_stress_GPa": "0.0 0.01; 1.0 3.66; 2.5 9.0; 5.0 16.9; 7.5 22.9; 8.8 24.8; 10.0 25.9; 11.2 25.0; 12.5 24.6", "at_the_highest_stress_r2SCAN": {"space_group": "Pm (6)", "stresses_xx_yy_zz_yz_xz_xy_GPa_tension_positive": [-0.01, -0.01, 28.5, 0.0, 0.0, 0.0], "bonds_in_the_cell_with_their_lengths_unstrained_and_here_ang": ["6 Ru–Ru: 2.79 to 3.13", "6 Ru–Se: 2.71 to 3.01", "6 Ru–Ru: 2.64 to 2.89", "6 Ru–Ru: 2.62 to 2.84", "4 Ru–Ru: 2.68 to 2.81", "2 Ru–Ru: 2.68 to 2.80", "6 Ru–Ru: 2.62 to 2.66", "14 more sets", "1 Ru–Se: 2.51 to 2.38", "1 Ru–Se: 2.52 to 2.38", "1 Ru–Se: 2.51 to 2.37"], "structure": {"cell_ang": [[5.317, 0.0, 0.0], [-2.658, 4.604, 0.0], [0.0, 0.0, 9.477]], "atoms_ang": ["Ru 1.337 0.745 3.761", "Ru -0.003 1.530 5.922", "Ru 1.337 0.745 8.083", "Ru -1.192 3.586 1.184", "Ru 0.008 3.083 3.762", "Ru -1.348 3.803 5.922", "Ru 0.008 3.083 8.083", "Ru 2.377 1.535 1.184", "Ru 3.964 0.763 3.764", "Ru 2.637 1.560 5.922", "Ru 3.964 0.763 8.081", "Ru 1.474 4.079 1.184", "Ru 2.656 3.065 3.517", "Ru 1.361 3.833 5.922", "Ru 2.656 3.065 8.327", "Se 0.002 1.533 1.184"]}}, "notes_on_the_results": {"doubts": ["At the highest stress, r²SCAN has a state with moments of up to 0.38 μB that is 2.8 meV an atom lower. On the same structure its stress is about 27.2 GPa, against 28.5 without spin.", "The guest's cell distorts with no load, and only one of that distortion's orientations to the load was followed.", "The pure host kept the undistorted site's symmetry, so part of the change may be from a soft phonon that only the guest's cell could take up."]}, "run_times": ["r²SCAN relaxation of the crystal, in VASP, 2 runs (2 atoms): 38 to 491 s each on 16 vCPUs (AMD EPYC).", "r²SCAN relaxations of the crystal with its guest, in VASP (16 atoms): 9,210 s on 32 vCPUs (Intel Xeon).", "r²SCAN relaxations along the path, in VASP, 17 runs (16 atoms): 1,295 to 4,447 s each on 32 vCPUs (AMD EPYC, Intel Xeon).", "r²SCAN relaxations along the path, in VASP (2 atoms): 994 s on 16 vCPUs (AMD EPYC).", "r²SCAN phonons and stiffness of the unstrained crystal, in VASP (36 atoms): 9,406 s on 32 vCPUs (AMD EPYC).", "r²SCAN phonons and stiffness of the strained crystal, in VASP, 4 runs (36 atoms): 5,567 to 13,178 s each on 32 vCPUs (AMD EPYC, Intel Xeon).", "r²SCAN relaxation of the crystal, in VASP (16 atoms): 401 s on 32 vCPUs (Intel Xeon).", "r²SCAN single point at the peak, and a trial of moments, in VASP (16 atoms): 2,451 s on 32 vCPUs (Intel Xeon).", "PBEsol relaxation of the crystal, in VASP, 2 runs (16 atoms): 425 to 2,512 s each on 32 vCPUs (AMD EPYC).", "PBEsol relaxations along the path, in VASP, 12 runs (16 atoms): 1,251 to 3,725 s each on 32 vCPUs (AMD EPYC, Intel Xeon).", "RPBE relaxation of the crystal, in VASP, 2 runs (16 atoms): 313 to 4,560 s each on 32 vCPUs (AMD EPYC).", "RPBE relaxations along the path, in VASP, 12 runs (16 atoms): 1,304 to 4,769 s each on 32 vCPUs (AMD EPYC, Intel Xeon)."]}